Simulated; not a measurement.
{"material": "amorphous Ge₂₇Si₁₄Ga₇S₄₅.₂Se₆.₈", "family": "chalcogenide glasses", "design": {"Ge": 27, "As": 0, "Sb": 0, "Si": 14, "Ga": 7, "chalcogens": {"S": 87, "Se": 13}}, "nominal_atomic_percent": {"Ge": 27, "Si": 14, "Ga": 7, "S": 45.24, "Se": 6.76}, "method": "One small cell of this glass, which a learned potential quenched from the melt. r²SCAN-D3 in the DFT code relaxed the atoms without spin, in a cell whose volume the potential had set, and HSE06 was run on the result. A gap lies between a cell's highest filled and lowest empty levels at Γ. The gap without tail states leaves about four orbitals per hundred atoms out of each band. The formation energy is from the elements' crystals, with no correction. The quench is many orders of magnitude faster than any real melt's, and the glass has no hydrogen or pores, so a deposited film may be denser or lighter. This composition may crystallise or unmix when it is really melted. In tests r²SCAN-D3 lowered the potential's resting cells by 20 to 75 meV/atom, so the potential's structures are approximate.", "check_against_measurements": "None of these values has been checked against measurements.", "atoms_in_the_cell": {"Ga": 6, "Ge": 22, "S": 36, "Se": 5, "Si": 11}, "shows_crystalline_order": false, "formation_energy_ev_per_atom": -0.35, "r2scan_gap_ev": 0.856, "r2scan_gap_without_tail_states_ev": 1.791, "hse06_gap_ev": 1.185, "hse06_gap_without_tail_states_ev": 2.232, "relaxation": {"converged": true, "steps": 9, "energy_change_ev": -1.946, "largest_force_left_ev_per_angstrom": 0.048}, "structure_from_the_learned_potential": {"cubic_cell_side_angstrom": 12.756, "positions_angstrom": {"Ga": [[6.258, 7.678, 10.697], [1.377, 2.824, 6.114], [2.419, 1.445, 0.622], [8.5, 2.837, 1.096], [10.867, 3.788, 4.78], [0.88, 4.777, 0.523]], "Ge": [[6.958, 1.973, 8.334], [10.045, 6.833, 9.456], [10.074, 10.016, 1.919], [7.656, 3.849, 9.857], [6.043, 5.208, 11.269], [7.329, 12.613, 9.629], [2.769, 7.965, 9.45], [4.509, 2.87, 8.128], [2.581, 8.748, 5.274], [0.477, 6.233, 5.104], [9.401, 4.352, 2.874], [3.819, 3.879, 11.25], [5.301, 11.258, 9.195], [4.398, 11.155, 11.472], [5.281, 8.835, 8.724], [9.601, 7.574, 5.467], [10.703, 5.424, 11.608], [9.371, 3.306, 11.544], [4.654, 0.492, 0.159], [10.842, 1.481, 5.722], [8.283, 1.244, 6.265], [10.19, 6.043, 1.221]], "S": [[7.238, 2.513, 4.639], [6.469, 9.894, 3.02], [7.745, 12.091, 5.072], [12.629, 11.902, 9.077], [7.575, 0.742, 1.644], [9.033, 11.53, 8.479], [5.844, 9.495, 12.346], [1.046, 6.66, 1.867], [2.938, 3.764, 0.808], [6.59, 4.391, 0.704], [3.373, 10.123, 2.076], [4.871, 6.977, 1.719], [4.693, 5.202, 8.384], [8.4, 7.51, 0.947], [8.524, 8.49, 10.331], [1.638, 9.219, 7.826], [4.037, 10.57, 5.565], [11.634, 9.086, 0.459], [0.859, 2.608, 8.318], [11.901, 2.97, 1.167], [10.736, 1.766, 10.579], [1.423, 5.758, 7.27], [10.69, 0.546, 3.593], [4.769, 0.298, 3.532], [11.037, 5.764, 6.038], [10.433, 8.621, 7.59], [11.57, 12.524, 0.539], [0.44, 3.902, 4.335], [4.274, 7.148, 5.692], [5.031, 1.882, 11.15], [2.337, 9.988, 10.985], [6.986, 8.897, 7.15], [3.017, 12.516, 8.512], [1.449, 0.777, 2.611], [1.211, 1.443, 11.443], [0.129, 5.129, 11.199]], "Se": [[3.703, 3.41, 5.681], [8.591, 5.331, 8.236], [7.535, 5.662, 3.835], [11.342, 8.785, 3.807], [0.817, 0.448, 5.728]], "Si": [[1.019, 0.553, 7.971], [12.03, 1.535, 12.211], [3.426, 5.522, 6.708], [4.668, 10.907, 3.606], [6.889, 6.254, 1.763], [8.619, 9.445, 8.364], [1.75, 10.908, 9.124], [5.157, 9.074, 1.58], [12.162, 0.988, 2.171], [6.899, 0.672, 3.662], [11.885, 7.551, 1.894]]}}, "structure_relaxed_by_dft": {"cubic_cell_side_angstrom": 12.756, "positions_angstrom": {"Ga": [[6.16, 7.733, 10.791], [1.408, 2.728, 5.988], [2.582, 1.597, 0.633], [8.489, 2.912, 1.144], [11.078, 3.924, 4.626], [0.891, 4.86, 0.505]], "Ge": [[6.98, 1.768, 8.425], [9.677, 6.802, 9.736], [10.026, 10.106, 2.164], [7.538, 3.76, 9.96], [5.865, 5.184, 11.275], [7.48, 12.48, 9.82], [2.87, 7.847, 9.131], [4.48, 2.439, 8.011], [2.708, 8.695, 5.202], [0.561, 6.22, 5.272], [9.503, 4.407, 2.793], [3.5, 4.131, 11.108], [5.47, 11.226, 9.456], [4.092, 11.303, 11.496], [5.256, 8.915, 8.798], [9.59, 7.428, 5.597], [10.619, 5.467, 11.679], [9.326, 3.356, 11.579], [4.79, 0.652, 12.752], [10.848, 1.591, 5.431], [8.461, 1.104, 6.345], [10.163, 6.222, 1.22]], "S": [[7.486, 2.513, 4.777], [6.538, 9.962, 3.036], [7.934, 12.054, 5.028], [12.468, 11.766, 8.989], [7.6, 0.869, 1.622], [9.032, 11.423, 8.417], [5.49, 9.547, 12.352], [0.984, 6.66, 1.938], [2.94, 3.947, 0.762], [6.618, 4.518, 0.764], [3.376, 10.215, 2.278], [4.928, 7.048, 1.873], [4.832, 4.771, 8.283], [8.381, 7.657, 1.008], [8.425, 8.607, 10.582], [1.477, 8.991, 7.544], [4.177, 10.465, 5.684], [11.66, 9.403, 0.695], [0.865, 2.571, 8.226], [12.007, 3.071, 0.972], [10.772, 2.042, 10.434], [1.575, 5.535, 7.302], [10.682, 0.632, 3.349], [4.916, 0.355, 3.625], [11.087, 5.676, 6.142], [10.457, 8.305, 8.131], [11.502, 12.742, 0.342], [0.608, 3.992, 4.239], [4.332, 6.958, 5.667], [4.829, 2.129, 10.961], [2.188, 9.733, 10.644], [7.009, 8.648, 7.315], [2.802, 12.301, 8.202], [1.482, 0.848, 2.531], [1.364, 1.48, 11.385], [0.049, 5.3, 11.215]], "Se": [[3.747, 3.201, 5.494], [8.463, 5.338, 8.38], [7.765, 5.723, 3.934], [11.26, 8.696, 3.897], [0.361, 0.431, 5.692]], "Si": [[0.875, 0.486, 7.96], [12.152, 1.679, 11.974], [3.573, 5.26, 6.639], [4.774, 10.984, 3.763], [6.943, 6.328, 1.88], [8.577, 9.372, 8.539], [1.561, 10.689, 8.853], [5.119, 9.164, 1.669], [12.246, 1.087, 2.007], [7.059, 0.74, 3.691], [11.892, 7.672, 1.892]]}}, "run_times": ["a learned potential's quench at 0.5 K/ps in LAMMPS, 4 melts to a run, 4 runs (400 atoms): 7,467 to 8,390 s each on 4 vCPUs (AMD EPYC).", "a learned potential's quench of 6 small cells in LAMMPS (80 atoms): 246 s on 4 vCPUs (AMD EPYC).", "r²SCAN-D3 relaxation, 6 runs (77 to 82 atoms): 88 to 235 s each on 16 vCPUs (AMD EPYC, Intel Xeon).", "r²SCAN-D3 single point, 6 runs (77 to 82 atoms): 10 to 26 s each on 16 vCPUs (AMD EPYC, Intel Xeon).", "HSE06 single point, 6 runs (77 to 82 atoms): 24 to 37 s each on 16 vCPUs (AMD EPYC, Intel Xeon)."]}